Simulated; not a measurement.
{"property": "segregation of a dopant, solute or vacancy to a planar fault", "host": "Ta", "host_structure": "bcc", "fault": "top of the slip by 1/2[1 -1 1] on (1 1 0)", "guest": "P on a site of Ta", "series": ["Guests on sites of Ta at the top of the slip by 1/2[1 -1 1] on (1 1 0) in bcc Ta"], "definition": "A segregation energy is that of the cell with the guest at a site, less that with it at the reference, 10.6 Å from the fault's middle. A negative one means that the fault binds the guest. The crystal has slipped by 0.50 of the vector, where its energy is highest, so a negative one lowers the barrier to slip.", "method": "r²SCAN, with plane waves and PAW, in a fixed periodic cell of 108 sites, in which the faults lie 21 Å apart and the guest 9.3 Å from its images. The learned potential PET-MAD, which knows no charge, relaxed 15 starts, with the guest or its neighbours pushed off each site. r²SCAN relaxed every atom, from each ideal site and from a form off it, keeping each start's symmetry, with each atomic plane's centre held sideways. The plane waves faded out smoothly about a cutoff of 330 eV, with Gaussian smearing of 0.2 eV, and energies are taken to zero width. It was relaxed on 4×3×1 k-points, and its energy is on 7×6×2 (generalised). The DFT code's search for lower electronic states ran on each final structure, on the coarser mesh, and included magnetic ones. PBEsol and RPBE repeated the main sites as single points on r²SCAN's structures, at 300 and 300 eV. The structures were scaled by 0.993 for PBEsol and 1.010 for RPBE, which brings the pure host to that functional's own volume. There is no spin–orbit coupling, and no vibration or temperature. Neighbours are listed out to 3.49 Å, or to 1.22 times the nearest one's distance if that is more. As the guest left the centre of a far site, it was also pushed that way at each site where it had stayed at the centre, and relaxed again.", "known_errors": "These segregation energies haven't been checked against measurements. Wider or longer cells, or denser k-meshes, moved the energies of ten substitutional solutes in nonmagnetic elemental metals by 0.005 eV (5%) on average, and at most by 0.02. Larger cells weren't tried in compounds. A search with three times the starts and no symmetry changed one of 13 cases drawn at random, none of them an interstitial, by over 0.01 eV. That was Ni in TiN, by 0.06, which can leave its site in several directions. A metal's expansion is an estimate, corrected by the finer mesh's stress and a guessed stiffness, and can differ by 0.05 Å from its relaxed structure's.", "segregation_energy_on_the_site_nearest_the_fault's_middle_eV": {"r2SCAN": -0.722, "PBEsol": -0.653, "RPBE": -0.67}, "agreement": "The methods agree on the sign. They span 0.069, or 10% of their mean size.", "sites": [{"height_ang": -1.24, "segregation_energy_eV": {"r2SCAN": -0.722, "PBEsol": -0.653, "RPBE": -0.67}, "r2SCAN": {"without_the_guest": {"neighbours_ang": "6 Ta at 2.863, 2 Ta at 2.870, 2 Ta at 3.305, 2 Ta at 3.312", "bader_charge_e": -0.02}, "neighbours_ang": "1 Ta at 2.617, 1 Ta at 2.635, 1 Ta at 2.644, 1 Ta at 2.767, 1 Ta at 2.772, 1 Ta at 2.873, 1 Ta at 2.934, 1 Ta at 2.986, 1 Ta at 3.103, 1 Ta at 3.140, 1 Ta at 3.171", "move_off_the_site_ang": 0.31, "bader_charge_e": -1.47, "segregation_on_the_coarser_mesh_eV": -0.692}}, {"height_ang": -3.59, "segregation_energy_eV": {"r2SCAN": 0.099, "PBEsol": 0.109, "RPBE": 0.078}, "r2SCAN": {"without_the_guest": {"neighbours_ang": "2 Ta at 2.848, 4 Ta at 2.862, 2 Ta at 2.870, 2 Ta at 3.292, 2 Ta at 3.305, 2 Ta at 3.312", "bader_charge_e": 0.02}, "neighbours_ang": "1 Ta at 2.672, 1 Ta at 2.689, 1 Ta at 2.808, 2 Ta at 2.838, 1 Ta at 2.852, 1 Ta at 2.996, 1 Ta at 3.014, 1 Ta at 3.083, 1 Ta at 3.113, 1 Ta at 3.292, 1 Ta at 3.352", "move_off_the_site_ang": 0.26, "bader_charge_e": -1.37, "segregation_on_the_coarser_mesh_eV": 0.099}}, {"height_ang": -5.91, "segregation_energy_eV": {"r2SCAN": 0.088}, "r2SCAN": {"without_the_guest": {"neighbours_ang": "2 Ta at 2.848, 4 Ta at 2.862, 2 Ta at 2.867, 2 Ta at 3.292, 4 Ta at 3.307", "bader_charge_e": 0.01}, "neighbours_ang": "1 Ta at 2.734, 2 Ta at 2.792, 1 Ta at 2.798, 2 Ta at 2.850, 1 Ta at 2.882, 1 Ta at 2.911, 1 Ta at 3.211, 2 Ta at 3.230, 1 Ta at 3.404, 1 Ta at 3.425, 1 Ta at 3.437", "move_off_the_site_ang": 0.15, "bader_charge_e": -1.37, "segregation_on_the_coarser_mesh_eV": 0.095}}, {"height_ang": -8.25, "segregation_energy_eV": {"r2SCAN": 0.015}, "r2SCAN": {"without_the_guest": {"neighbours_ang": "6 Ta at 2.862, 2 Ta at 2.867, 6 Ta at 3.306", "bader_charge_e": 0.0}, "neighbours_ang": "1 Ta at 2.747, 1 Ta at 2.753, 3 Ta at 2.825, 1 Ta at 2.838, 1 Ta at 2.908, 1 Ta at 2.916, 2 Ta at 3.196, 1 Ta at 3.322, 1 Ta at 3.343, 1 Ta at 3.459, 1 Ta at 3.467", "move_off_the_site_ang": 0.15, "bader_charge_e": -1.37, "segregation_on_the_coarser_mesh_eV": 0.023}}, {"height_ang": -10.59, "role": "the reference", "stands_at_eV": 0.0, "r2SCAN": {"without_the_guest": {"neighbours_ang": "8 Ta at 2.862, 6 Ta at 3.305", "bader_charge_e": 0.0}, "neighbours_ang": "1 Ta at 2.788, 1 Ta at 2.799, 1 Ta at 2.819, 1 Ta at 2.826, 1 Ta at 2.834, 1 Ta at 2.842, 1 Ta at 2.850, 1 Ta at 2.865, 2 Ta at 3.274, 1 Ta at 3.299, 1 Ta at 3.344, 2 Ta at 3.377", "move_off_the_site_ang": 0.06, "bader_charge_e": -1.37}}], "change_in_the_fault's_energy_for_each_percent_of_those_sites_mJ_per_m2": {"about": "It's an estimate for dilute guests spread at random, with no segregation. One part sums the energies on the 6 atomic planes of Ta nearest the fault, and is uncertain by about 1.9, from the reference alone. The other is from the fault's own stress, as each per cent changes the lattice by −0.104%, taken as alike along all axes.", "r2SCAN": -23.4, "its_parts": {"from_the_sites": -22.2, "from_the_lattice": -1.2}}, "relaxation_volume_at_the_reference_from_the_cell's_pressure_r2SCAN_ang3": -5.7, "clean_fault_r2SCAN": {"energy_mJ_per_m2": 765, "expansion_along_the_normal_ang": 0.14, "volume_for_each_site_ang3": 18.17}, "perfect_crystal_r2SCAN": {"space_group": "Im-3m (229)", "unstrained_cell_to_which_the_indices_refer": {"a_ang": 3.305, "b_ang": 3.305, "c_ang": 3.305, "alpha": 90.0, "beta": 90.0, "gamma": 90.0}, "bulk_modulus_at_fixed_shape_and_sites_GPa": 200}, "structures_r2SCAN": {"about": "The atoms are those nearest the guest, in Å from it, with z along the fault's normal.", "cell_ang": [[7.633, -5.397, 0.0], [1.908, 10.794, 0.0], [-1.431, 0.0, 21.175]], "at_a_height_of_-1.24_ang": ["P 0.000 0.000 0.000", "Ta 1.043 -2.385 0.271", "Ta -0.866 -1.224 -2.166", "Ta -0.702 2.534 0.277", "Ta -2.757 0.126 0.195", "Ta 1.092 1.483 -2.072", "Ta -1.264 0.137 2.576", "Ta 2.918 0.216 0.208", "Ta 1.477 0.145 2.592", "Ta -1.792 -2.520 0.264", "Ta -1.785 1.476 -2.120", "Ta 2.028 -1.202 -2.120", "Ta 2.107 2.994 0.276", "Ta -0.363 -2.662 2.751", "Ta 0.620 2.937 2.751", "Ta 0.116 -3.884 -2.077", "Ta 0.122 0.143 -4.436", "Ta -3.715 -1.215 -2.106", "Ta 2.488 -2.566 2.700", "Ta -2.233 2.863 2.685", "Ta 0.138 4.169 -2.054", "Ta -3.684 2.851 0.254", "Ta 3.947 1.497 -2.069", "Ta -4.119 0.140 2.716", "Ta -3.222 -2.548 2.748", "Ta 0.615 -1.203 5.020", "Ta 1.067 -2.550 -4.416", "Ta -2.737 0.129 -4.431", "Ta -2.741 -3.934 -2.072", "Ta -0.365 1.481 5.019"], "at_the_reference": ["P 0.000 0.000 0.000", "Ta 0.939 1.328 2.265", "Ta -0.958 -1.354 2.255", "Ta 2.818 -0.024 -0.064", "Ta -0.964 2.656 -0.060", "Ta -2.833 -0.007 -0.060", "Ta 0.941 -2.681 -0.063", "Ta 0.928 1.311 -2.354", "Ta -0.945 -1.338 -2.351", "Ta 1.903 -1.368 2.284", "Ta -1.923 1.342 2.285", "Ta 1.904 2.694 -0.054", "Ta -1.929 -2.731 -0.055", "Ta -1.936 1.349 -2.414", "Ta 1.919 -1.379 -2.415", "Ta -0.009 -0.015 4.601", "Ta 3.798 1.323 2.264", "Ta -0.017 4.027 2.265", "Ta -3.817 -1.355 2.263", "Ta -0.002 -4.054 2.262", "Ta 3.796 1.324 -2.381", "Ta -0.018 4.022 -2.379", "Ta 3.807 -2.713 -0.064", "Ta -3.814 -1.351 -2.378", "Ta -0.002 -4.051 -2.379", "Ta -0.010 -0.014 -4.708"]}, "run_times": ["r²SCAN relaxation of the perfect crystal, in the DFT code (1 atoms): 18 s on 8 vCPUs (AMD EPYC).", "r²SCAN single points of the perfect crystal, in the DFT code (9 atoms): 131 s on 8 vCPUs (AMD EPYC).", "r²SCAN relaxations and single points along a slip, in the DFT code (9 atoms): 742 s on 16 vCPUs (AMD EPYC).", "a search of a guest's sites and forms on the learned potential PET-MAD (108 atoms): 50 s on 16 vCPUs (Intel Xeon).", "r²SCAN runs of the wide cell without a guest, in the DFT code, 2 runs (108 atoms): 281 to 974 s each on 16 vCPUs (AMD EPYC).", "r²SCAN relaxation and single point of a guest at one site, in the DFT code, 11 runs (108 atoms): 2,679 to 11,345 s each on 16 vCPUs (AMD EPYC, AMD EPYC 9755, Intel Xeon, Intel Xeon 6975P-C, Intel Xeon Platinum 8488C).", "PBEsol search for the perfect crystal's volume, in the DFT code (1 atoms): 7 s on 8 vCPUs (AMD EPYC).", "PBEsol single points on r²SCAN's structures, in the DFT code, 3 runs (108 atoms): 1,039 to 1,508 s each on 16 vCPUs (AMD EPYC 9755, Intel Xeon, Intel Xeon 6975P-C).", "RPBE search for the perfect crystal's volume, in the DFT code (1 atoms): 6 s on 8 vCPUs (AMD EPYC).", "RPBE single points on r²SCAN's structures, in the DFT code, 3 runs (108 atoms): 923 to 1,360 s each on 16 vCPUs (AMD EPYC 9755, Intel Xeon)."]}